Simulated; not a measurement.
{"material": "Fddd BaAu₂P₄(111) on I-42d AgInS₂(103)", "family": "junctions of semiconductors and insulators", "design": {"substrate": "AgInS2", "film": "BaAu2P4", "fit": 1}, "method": "One abrupt interface between two stoichiometric slabs in vacuum, at 0 K, with the film strained to the substrate. Indices are on the axes of each space group's standard setting. Each crystal was relaxed beforehand in r²SCAN+rVV10 in VASP. The learned potential PET-MAD ranked its faces and endings, and with D3 chose the arrangement, and but for magnetic metals and some other magnets set the film's thinning and inner displacements and each slab's far face, which DFT holds as they are. r²SCAN+rVV10 in our DFT code (PAW, 480 eV, dipole correction) relaxed up to 6 Å on each side of the interface, and the same atoms of each slab alone, for up to three pairs of endings. The values are those of the pair with the highest work of separation less the cost of its two cuts, which is the potential's less what the bare slabs gain in DFT. Band edges are those of the unstrained bulk crystals in HSE06, plus any spin–orbit shift from r²SCAN in VASP, lined up by the atoms' potentials in each slab's middle, and followed to the interface along any field there.", "check_against_measurements": {"summary": "The valence offsets were compared with published measurements on 103 pairs, whatever face was measured, and the conduction offsets on 40, many of them derived from measured gaps. They were 0.91 and 0.93 eV off (root mean square). Half of the valence offsets were within 0.38 eV, but 19 missed by over 1 eV, and the worst by 3.9 eV. Sorted afterwards, those with a face that is said to be made neutral by a partly filled plane, or with a warning of a field, did no better than predicting no change, and those with a gap of over 6 eV were about 1.2 eV off. The work and the dipole are unchecked. About a fifth of the library was added after this comparison: most of its magnets, ordered alloys and semimetals, every crystal of over 24 atoms, and those with Pr, Nd or a noble gas.", "properties": {"valence offset": {"bar": "missed, with a mean error in a change of 0.92 eV, against a bar of 0.35 and 1.76 for predicting no change", "least_change_taken_as_resolved": "0.95 eV"}, "conduction offset": {"bar": "missed, with a mean error in a change of 0.70 eV, against a bar of 0.35 and 1.42 for predicting no change", "least_change_taken_as_resolved": "0.95 eV"}}}, "known_limit": "Our DFT code often warns that a k-mesh, which is shifted off Γ, lacks the crystal's symmetry. For 107 bulk crystals with that warning, the HSE06 gaps were within 0.1 eV of VASP's. Its effect on the slabs is untested.", "warnings": ["Nothing tests how far the two crystals would react in time, or whether this interface could be grown. Other faces, endings or oxygen contents can give very different values."], "caution": "Some of these results are doubtful; see the notes after them.", "substrate": {"formula": "AgInS2", "space_group": "I-42d", "lattice_lengths_A": [5.877, 5.877, 11.228], "face": "(103)", "cells_in_the_ending": 1, "outer_planes_before_relaxing": "S, In at 0.4 Å, S at 0.8 Å, In at 1.2 Å", "on_the_relaxed_bare_face": "each element's outermost atom lies at a depth of 0.0 Å for S, 1.2 Å for In and 2.2 Å for Ag", "hse06_gap_eV": 1.45, "r2scan_rvv10_gap_without_spin_orbit_coupling_eV": 0.78, "spin_orbit_coupling_included": true, "bare_ionisation_energy_eV": 6.86, "bare_electron_affinity_eV": 5.41}, "film": {"formula": "BaAu2P4", "space_group": "Fddd", "lattice_lengths_A": [6.518, 8.895, 21.862], "face": "(111)", "cells_in_the_ending": 1, "outer_planes_before_relaxing": "Au, BaP at 0.4 Å, Au at 1.3 Å, P at 1.8 Å", "on_the_relaxed_bare_face": "each element's outermost atom lies at a depth of 0.0 Å for P, 0.1 Å for Au and 0.5 Å for Ba", "note": "The lattice lengths are the unstrained crystal's, and the bare levels the strained film's.", "hse06_gap_eV": 0.77, "r2scan_rvv10_gap_without_spin_orbit_coupling_eV": 0.48, "spin_orbit_coupling_included": true, "bare_ionisation_energy_eV": 4.36, "bare_electron_affinity_eV": 3.6}, "fit": "2 cells of BaAu₂P₄(111) on 2 of AgInS₂(103), with [1-10] along [3-1-1], in 122.8 Å² and 252 atoms; the film is strained by +1.5% and −2.4% in the plane and +0.5% along its normal", "values": {"valence_offset_eV": 0.61, "conduction_offset_eV": -0.08, "work_of_separation_J_per_m2": 1.24, "shortest_distance_across_A": 2.15, "interface_dipole_eV": -1.89, "alignment": "between types I and II, as the two conduction edges are nearly level"}, "standard_errors": {"work_of_separation_J_per_m2": 0.03, "valence_offset_eV": 0.1, "conduction_offset_eV": 0.1, "interface_dipole_eV": 0.3, "shortest_distance_across_A": 0.02}, "definitions": {"valence_offset_eV": "The film's valence edge less the substrate's.", "conduction_offset_eV": "The film's conduction edge less the substrate's.", "work_of_separation_J_per_m2": "The energy to part the interface into two relaxed slabs, with the film still strained.", "shortest_distance_across_A": "The shortest distance between an atom of the substrate and one of the film.", "interface_dipole_eV": "How far joining raises the film's levels against the substrate's, from where a common vacuum level puts them.", "standard_errors": "Rough allowances for tied endings, a field in a slab, charge in r²SCAN's bands or a semimetal's gap on the k-mesh. They aren't statistical, and leave out the method's own error."}, "search": ["the learned potential PET-MAD, with D3's dispersion, relaxed 96 placings of 6 pairs of endings, and has a work of separation of 1.25 J/m² for this one", "AgInS₂ ends, before relaxing and in one cell of its face, in S, In at 0.4 Å, S at 0.8 Å, In at 1.2 Å", "BaAu₂P₄ ends, before relaxing and in one cell of its face, in Au, BaP at 0.4 Å, Au at 1.3 Å, P at 1.8 Å"], "other_endings": ["in the same DFT with AgInS₂ ending in Ag, S at 0.4 Å, Ag at 0.8 Å, S at 1.2 Å, which ranks 0.07 J/m² behind: valence offset +0.81 eV, conduction offset +0.12 eV, dipole −1.30 eV and work of separation 1.17 J/m², with a bare ionisation energy of 6.47 eV for AgInS₂ and P–S nearest across (its joined cell's furthest atom, of Ag, moved 3.19 Å; less sure, for a field in a slab, states deep in a bare slab's gap, a rearranged joined cell, a rearranged bare slab and the start of a reaction or of mixing)", "in the same DFT with BaAu₂P₄ ending in Au, BaP at 0.8 Å, Au at 1.7 Å, P at 2.2 Å, which ranks 0.17 J/m² behind: valence offset +0.71 eV, conduction offset +0.02 eV, dipole −1.93 eV and work of separation 1.10 J/m², with a bare ionisation energy of 4.21 eV for BaAu₂P₄ and P–S nearest across (its joined cell's furthest atom, of In, moved 1.42 Å; less sure, for a field in a slab, next to no gap in the joined cell, states deep in a bare slab's gap, a rearranged joined cell and a rearranged bare slab)", "another pair of endings ties with the first, in this ranking or in the potential's alone, so its values could have come first"], "bonding": "shortest distance across 2.15 Å (P–S, the film's atom first); contacts within 1.17 times their covalent radii and 0.7 Å of both atoms' shortest: P–S 1.6 per nm² at 2.15 Å, P–In 1.6 per nm² at 2.56–2.71 Å, Au–In 1.6 per nm² at 2.61–2.66 Å, Ba–S 1.6 per nm² at 3.07–3.22 Å", "structure": {"cell_A": [[2.938, 10.451, 0.0], [-11.754, 0.0, 0.0], [0.0, 0.0, 61.44]], "symbols": "Ag S Ag S In S In S Ag S Ag S In S In S Ag S Ag S In S In S Ag S Ag S In S In S Ag S Ag S In S In S Ag S Ag S In S In S Ag S Ag S In S In S Ag S Ag S In S In S Ag S Ag S In S In S Ag S Ag S In S In S Ag S Ag S In S In S Ag S Ag S In S In S Ag S Ag S In S In S Ag S Ag S In S In S Au P Ba Au P P P P P P Au Ba P Au Au P Ba Au P P P P P P Au Ba P Au Au P Ba Au P P P P P P Au Ba P Au Au P Ba Au P P P P P P Au Ba P Au Au P Ba Au P P P P P P Au Ba P Au Au P Ba Au P P P P P P Au Ba P Au Au P Ba Au P P P P P P Au Ba P Au Au P Ba Au P P P P P P Au Ba P Au Au P Ba Au P P P P P P Au Ba P Au Au P Ba Au P P P P P P Au Ba P Au", "substrate_atoms": 112, "positions_from_the_learned_potential_A": [[-2.85, 5.1, 7.69], [-1.16, 3.72, 6.84], [-2.4, 1.8, 7.9], [-4.33, 10.01, 7.33], [-5.46, 8.44, 8.64], [-4.58, 6.15, 8.92], [-5.94, 4.02, 8.96], [-4.43, 2.08, 9.44], [-6.2, 0.11, 9.54], [-7.32, 8.67, 10.21], [-2.72, 6.53, 10.73], [-1.43, 4.41, 11.02], [-2.99, 2.52, 11.4], [-1.5, 0.56, 11.78], [-5.88, 9.05, 12.21], [-4.41, 7.1, 12.64], [-5.88, 5.06, 13.0], [-4.35, 3.07, 13.39], [-5.88, 1.07, 13.79], [-7.35, 9.48, 14.15], [-2.94, 7.54, 14.58], [-7.41, 5.55, 14.97], [-2.94, 3.55, 15.37], [-1.47, 1.61, 15.79], [-5.88, 10.02, 16.16], [-4.35, 8.02, 16.55], [-5.88, 6.03, 16.94], [-4.41, 3.99, 17.31], [-5.88, 2.04, 17.73], [-4.47, 0.05, 18.13], [-2.94, 8.51, 18.52], [-7.35, 6.57, 18.95], [-2.94, 4.52, 19.31], [-1.41, 2.53, 19.71], [-2.94, 0.54, 20.1], [-4.41, 8.94, 20.46], [-5.88, 7.0, 20.89], [-4.47, 5.01, 21.29], [-5.88, 3.02, 21.68], [-4.41, 1.07, 22.11], [-2.94, 9.48, 22.47], [-7.29, 7.49, 22.86], [-2.97, 5.5, 23.31], [-1.39, 3.52, 23.64], [-2.82, 1.54, 23.92], [-4.62, 9.89, 24.43], [-6.06, 7.92, 24.97], [-4.55, 5.98, 25.23], [-6.27, 4.19, 25.99], [-4.45, 2.2, 25.61], [-2.54, 10.41, 25.66], [-7.23, 8.24, 27.11], [-3.19, 6.85, 27.11], [-1.63, 4.84, 27.45], [-3.11, 2.84, 27.57], [-1.27, 1.06, 28.1], [-8.73, 5.1, 7.69], [-7.03, 3.72, 6.84], [-8.28, 1.8, 7.9], [1.55, 10.01, 7.33], [0.42, 8.44, 8.64], [1.3, 6.15, 8.92], [-0.07, 4.02, 8.96], [-10.3, 2.08, 9.44], [-0.32, 0.11, 9.54], [-1.45, 8.67, 10.21], [-8.6, 6.53, 10.73], [-7.31, 4.41, 11.02], [-8.87, 2.52, 11.4], [-7.38, 0.56, 11.78], [-0.0, 9.05, 12.21], [1.47, 7.1, 12.64], [-0.0, 5.06, 13.0], [-10.22, 3.07, 13.39], [-0.0, 1.07, 13.79], [-1.47, 9.48, 14.15], [-8.82, 7.54, 14.58], [-1.53, 5.55, 14.97], [-8.82, 3.55, 15.37], [-7.35, 1.61, 15.79], [-0.0, 10.02, 16.16], [1.53, 8.02, 16.55], [-0.0, 6.03, 16.94], [-10.28, 3.99, 17.31], [-0.0, 2.04, 17.73], [-10.34, 0.05, 18.13], [-8.82, 8.51, 18.52], [-1.47, 6.57, 18.95], [-8.82, 4.52, 19.31], [-7.29, 2.53, 19.71], [-8.82, 0.54, 20.1], [1.47, 8.94, 20.46], [-0.0, 7.0, 20.89], [-10.34, 5.01, 21.29], [-0.0, 3.02, 21.68], [-10.28, 1.07, 22.11], [-8.82, 9.48, 22.47], [-1.41, 7.49, 22.86], [-8.83, 5.48, 23.27], [-7.32, 3.45, 23.66], [-8.8, 1.53, 24.02], [1.47, 9.99, 24.45], [0.1, 7.95, 24.8], [1.6, 6.08, 25.37], [0.09, 4.07, 25.73], [-10.31, 1.92, 25.92], [-8.63, 10.12, 26.37], [-1.34, 8.54, 26.71], [-8.95, 6.47, 27.58], [-7.75, 4.32, 27.99], [-9.2, 2.3, 28.09], [-7.42, 0.8, 29.1], [-0.49, 5.29, 54.6], [-6.24, 6.69, 54.33], [-1.37, 8.39, 53.76], [-4.6, 9.76, 53.61], [-10.93, 1.78, 53.06], [-5.24, 7.68, 52.78], [-0.24, 4.9, 52.28], [-10.21, 3.66, 52.25], [-3.53, 6.49, 52.03], [0.55, 6.85, 51.73], [-4.18, 4.47, 51.07], [-9.02, 0.26, 50.72], [-2.88, 7.51, 50.22], [-10.05, 3.37, 49.88], [0.99, 6.44, 49.46], [-4.77, 7.65, 49.06], [-1.63, 4.42, 49.03], [-4.96, 5.49, 48.19], [-9.41, 2.98, 47.63], [-4.01, 8.64, 47.24], [1.18, 6.14, 47.14], [-7.23, 10.19, 47.06], [-2.05, 7.69, 46.96], [0.41, 2.9, 46.57], [-2.58, 5.62, 46.02], [-5.91, 6.67, 45.19], [-2.76, 3.45, 45.14], [-6.97, 9.84, 44.73], [-10.69, 2.47, 44.33], [-3.14, 8.85, 43.92], [-0.01, 5.62, 43.89], [-3.34, 6.69, 43.05], [-6.32, 9.41, 42.49], [-3.86, 4.62, 42.1], [-10.42, 2.11, 42.0], [-7.08, 6.17, 41.92], [-1.89, 3.66, 41.82], [-9.72, 4.1, 41.43], [-0.96, 6.82, 40.88], [-4.29, 7.88, 40.05], [-1.14, 4.66, 40.0], [-6.82, 5.81, 39.59], [-9.07, 3.67, 39.19], [-2.99, 4.83, 38.78], [1.61, 6.83, 38.75], [-1.71, 7.89, 37.91], [-6.17, 5.39, 37.35], [-2.24, 5.82, 36.96], [-7.33, 8.54, 36.86], [-5.46, 7.37, 36.78], [-0.27, 4.87, 36.68], [-9.57, 0.08, 36.29], [-0.8, 2.8, 35.74], [-2.66, 9.08, 34.91], [0.48, 5.86, 34.86], [-5.31, 7.03, 34.49], [-6.03, 10.17, 34.05], [-1.37, 5.99, 33.67], [-10.02, 2.94, 33.26], [-1.49, 3.78, 32.86], [-4.87, 6.59, 32.26], [-0.7, 7.01, 31.85], [-5.82, 9.65, 31.75], [-3.96, 8.5, 31.67], [1.13, 6.01, 31.1], [-6.59, 6.39, 30.94], [0.37, 4.04, 30.12], [-2.82, 5.11, 30.32], [0.2, 1.85, 29.41], [-3.94, 7.96, 29.34], [-1.96, 0.07, 54.6], [-7.71, 1.46, 54.33], [-2.84, 3.17, 53.76], [-6.07, 4.53, 53.61], [-9.46, 7.01, 53.06], [-6.71, 2.46, 52.78], [1.23, 10.13, 52.28], [-8.74, 8.88, 52.25], [-5.0, 1.27, 52.03], [-0.92, 1.62, 51.73], [-2.71, 9.69, 51.07], [-7.55, 5.49, 50.72], [-4.34, 2.29, 50.22], [-8.58, 8.6, 49.88], [-0.48, 1.22, 49.46], [-6.24, 2.43, 49.06], [-0.16, 9.65, 49.03], [-6.43, 0.26, 48.19], [-7.94, 8.21, 47.63], [-5.48, 3.42, 47.24], [-0.29, 0.91, 47.14], [-8.7, 4.97, 47.06], [-3.52, 2.46, 46.96], [1.88, 8.12, 46.57], [-4.05, 0.39, 46.02], [-7.38, 1.45, 45.19], [-1.3, 8.68, 45.14], [-8.44, 4.61, 44.73], [-9.22, 7.69, 44.33], [-4.61, 3.63, 43.92], [-1.48, 0.4, 43.89], [-4.8, 1.46, 43.05], [-7.79, 4.19, 42.49], [-2.39, 9.84, 42.1], [-8.96, 7.34, 42.0], [-8.55, 0.94, 41.92], [-0.42, 8.89, 41.82], [-8.25, 9.32, 41.43], [-2.43, 1.59, 40.88], [-5.76, 2.65, 40.05], [0.33, 9.88, 40.0], [-8.29, 0.59, 39.59], [-7.6, 8.89, 39.19], [-1.52, 10.06, 38.78], [0.14, 1.6, 38.75], [-3.18, 2.67, 37.91], [-7.64, 0.16, 37.35], [-3.71, 0.6, 36.96], [-8.8, 3.32, 36.86], [-6.92, 2.15, 36.78], [1.2, 10.09, 36.68], [-8.1, 5.3, 36.29], [0.67, 8.02, 35.74], [-4.13, 3.85, 34.91], [-0.99, 0.63, 34.86], [-6.77, 1.75, 34.44], [-7.47, 4.86, 34.07], [-2.77, 0.77, 33.57], [-8.53, 7.94, 33.26], [-0.09, 9.06, 32.76], [-6.14, 1.25, 32.19], [-1.97, 1.74, 31.78], [-7.26, 4.5, 31.74], [-5.45, 3.27, 31.72], [0.01, 0.8, 31.33], [-8.06, 1.16, 31.08], [2.26, 9.22, 30.39], [-1.12, 9.96, 29.58], [1.25, 7.39, 29.39], [-4.93, 2.89, 29.43]], "relaxed_positions_A": [[-2.85, 5.1, 7.69], [-1.16, 3.72, 6.84], [-2.4, 1.8, 7.9], [-4.33, 10.01, 7.33], [-5.46, 8.44, 8.64], [-4.58, 6.15, 8.92], [-5.94, 4.02, 8.96], [-4.43, 2.08, 9.44], [-6.2, 0.11, 9.54], [-7.32, 8.67, 10.21], [-2.72, 6.53, 10.73], [-1.43, 4.41, 11.02], [-2.99, 2.52, 11.4], [-1.5, 0.56, 11.78], [-5.88, 9.05, 12.21], [-4.41, 7.1, 12.64], [-5.88, 5.06, 13.0], [-4.35, 3.07, 13.39], [-5.88, 1.07, 13.79], [-7.35, 9.48, 14.15], [-2.94, 7.54, 14.58], [-7.41, 5.55, 14.97], [-2.94, 3.55, 15.37], [-1.47, 1.61, 15.79], [-5.88, 10.02, 16.16], [-4.35, 8.02, 16.55], [-5.88, 6.03, 16.94], [-4.41, 3.99, 17.31], [-5.88, 2.04, 17.73], [-4.47, 0.05, 18.13], [-2.94, 8.51, 18.52], [-7.35, 6.57, 18.95], [-2.94, 4.52, 19.31], [-1.41, 2.53, 19.71], [-2.94, 0.54, 20.1], [-4.41, 8.94, 20.46], [-5.88, 7.0, 20.89], [-4.47, 5.01, 21.29], [-5.88, 3.02, 21.68], [-4.41, 1.07, 22.11], [-2.94, 9.48, 22.47], [-7.29, 7.49, 22.86], [-2.99, 5.52, 23.3], [-1.42, 3.52, 23.63], [-2.84, 1.54, 23.94], [-4.62, 9.9, 24.42], [-6.07, 7.92, 24.97], [-4.55, 5.99, 25.24], [-6.23, 4.16, 26.03], [-4.48, 2.15, 25.68], [-2.61, 10.37, 25.74], [-7.22, 8.27, 27.12], [-3.17, 6.86, 27.12], [-1.66, 4.79, 27.45], [-3.13, 2.81, 27.63], [-1.3, 1.06, 28.12], [-8.73, 5.1, 7.69], [-7.03, 3.72, 6.84], [-8.28, 1.8, 7.9], [1.55, 10.01, 7.33], [0.42, 8.44, 8.64], [1.3, 6.15, 8.92], [-0.07, 4.02, 8.96], [-10.3, 2.08, 9.44], [-0.32, 0.11, 9.54], [-1.45, 8.67, 10.21], [-8.6, 6.53, 10.73], [-7.31, 4.41, 11.02], [-8.87, 2.52, 11.4], [-7.38, 0.56, 11.78], [0.0, 9.05, 12.21], [1.47, 7.1, 12.64], [0.0, 5.06, 13.0], [-10.22, 3.07, 13.39], [0.0, 1.07, 13.79], [-1.47, 9.48, 14.15], [-8.82, 7.54, 14.58], [-1.53, 5.55, 14.97], [-8.82, 3.55, 15.37], [-7.35, 1.61, 15.79], [0.0, 10.02, 16.16], [1.53, 8.02, 16.55], [0.0, 6.03, 16.94], [-10.28, 3.99, 17.31], [0.0, 2.04, 17.73], [-10.34, 0.05, 18.13], [-8.82, 8.51, 18.52], [-1.47, 6.57, 18.95], [-8.82, 4.52, 19.31], [-7.29, 2.53, 19.71], [-8.82, 0.54, 20.1], [1.47, 8.94, 20.46], [0.0, 7.0, 20.89], [-10.34, 5.01, 21.29], [0.0, 3.02, 21.68], [-10.28, 1.07, 22.11], [-8.82, 9.48, 22.47], [-1.41, 7.49, 22.86], [-8.82, 5.47, 23.28], [-7.3, 3.46, 23.68], [-8.8, 1.55, 24.02], [1.45, 9.99, 24.44], [0.11, 7.94, 24.79], [1.62, 6.08, 25.38], [0.07, 4.11, 25.68], [-10.34, 1.94, 25.91], [-8.65, 10.14, 26.35], [-1.3, 8.53, 26.72], [-8.93, 6.5, 27.6], [-7.75, 4.3, 28.01], [-9.21, 2.27, 28.07], [-7.34, 0.83, 29.05], [-0.45, 5.26, 54.55], [-6.21, 6.66, 54.28], [-1.34, 8.36, 53.71], [-4.57, 9.73, 53.56], [-10.9, 1.75, 53.01], [-5.2, 7.65, 52.73], [-0.21, 4.87, 52.23], [-10.18, 3.62, 52.2], [-3.5, 6.46, 51.98], [0.58, 6.81, 51.68], [-4.14, 4.44, 51.02], [-8.99, 0.23, 50.67], [-2.84, 7.48, 50.17], [-10.02, 3.34, 49.83], [1.03, 6.41, 49.41], [-4.73, 7.62, 49.01], [-1.6, 4.39, 48.98], [-4.92, 5.46, 48.14], [-9.38, 2.95, 47.58], [-3.98, 8.61, 47.19], [1.21, 6.11, 47.09], [-7.2, 10.16, 47.01], [-2.01, 7.66, 46.91], [0.45, 2.87, 46.52], [-2.54, 5.59, 45.97], [-5.88, 6.64, 45.14], [-2.73, 3.42, 45.09], [-6.94, 9.8, 44.68], [-10.66, 2.43, 44.28], [-3.11, 8.82, 43.87], [0.02, 5.59, 43.84], [-3.3, 6.66, 43.0], [-6.29, 9.38, 42.44], [-3.82, 4.59, 42.05], [-10.39, 2.08, 41.95], [-7.04, 6.14, 41.87], [-1.86, 3.63, 41.77], [-9.68, 4.07, 41.38], [-0.92, 6.79, 40.83], [-4.25, 7.85, 40.0], [-1.11, 4.63, 39.95], [-6.79, 5.78, 39.54], [-9.03, 3.64, 39.14], [-2.95, 4.8, 38.73], [1.65, 6.8, 38.7], [-1.68, 7.86, 37.86], [-6.13, 5.36, 37.3], [-2.2, 5.79, 36.91], [-7.3, 8.51, 36.81], [-5.42, 7.34, 36.73], [-0.23, 4.84, 36.63], [-9.53, 0.05, 36.24], [-0.77, 2.76, 35.69], [-2.63, 9.05, 34.86], [0.52, 5.83, 34.81], [-5.29, 6.98, 34.42], [-6.02, 10.15, 33.99], [-1.36, 6.0, 33.65], [-9.99, 2.9, 33.25], [-1.49, 3.77, 32.84], [-4.86, 6.57, 32.16], [-0.68, 6.98, 31.81], [-5.82, 9.66, 31.68], [-3.95, 8.5, 31.7], [1.22, 6.02, 31.16], [-6.77, 6.43, 31.1], [0.43, 4.04, 30.2], [-2.8, 5.08, 30.29], [0.23, 1.86, 29.41], [-3.88, 7.99, 29.36], [-1.92, 0.04, 54.55], [-7.68, 1.43, 54.28], [-2.81, 3.13, 53.71], [-6.04, 4.5, 53.56], [-9.43, 6.97, 53.01], [-6.67, 2.43, 52.73], [1.26, 10.1, 52.23], [-8.71, 8.85, 52.2], [-4.97, 1.24, 51.98], [-0.89, 1.59, 51.68], [-2.68, 9.66, 51.02], [-7.52, 5.46, 50.67], [-4.31, 2.26, 50.17], [-8.55, 8.57, 49.83], [-0.44, 1.19, 49.41], [-6.2, 2.4, 49.01], [-0.13, 9.62, 48.98], [-6.39, 0.23, 48.14], [-7.91, 8.18, 47.58], [-5.45, 3.39, 47.19], [-0.26, 0.88, 47.09], [-8.67, 4.93, 47.01], [-3.48, 2.43, 46.91], [1.92, 8.09, 46.52], [-4.01, 0.36, 45.97], [-7.35, 1.42, 45.14], [-1.26, 8.65, 45.09], [-8.41, 4.58, 44.68], [-9.19, 7.66, 44.28], [-4.58, 3.6, 43.87], [-1.44, 0.37, 43.84], [-4.77, 1.43, 43.0], [-7.76, 4.16, 42.44], [-2.36, 9.81, 42.05], [-8.92, 7.31, 41.95], [-8.51, 0.91, 41.87], [-0.39, 8.86, 41.77], [-8.22, 9.29, 41.38], [-2.39, 1.56, 40.83], [-5.72, 2.62, 40.0], [0.36, 9.85, 39.95], [-8.25, 0.56, 39.54], [-7.56, 8.86, 39.14], [-1.49, 10.03, 38.73], [0.18, 1.57, 38.7], [-3.15, 2.64, 37.86], [-7.6, 0.13, 37.3], [-3.67, 0.56, 36.91], [-8.77, 3.28, 36.81], [-6.89, 2.11, 36.73], [1.24, 10.06, 36.63], [-8.06, 5.27, 36.24], [0.7, 7.99, 35.69], [-4.1, 3.82, 34.86], [-0.95, 0.6, 34.81], [-6.71, 1.73, 34.38], [-7.38, 4.81, 34.03], [-2.77, 0.78, 33.56], [-8.61, 7.98, 33.34], [-0.09, 9.05, 32.73], [-6.08, 1.27, 32.13], [-1.98, 1.73, 31.75], [-7.27, 4.42, 31.66], [-5.39, 3.28, 31.66], [0.02, 0.79, 31.32], [-8.03, 1.16, 31.06], [2.27, 9.18, 30.4], [-1.08, 9.95, 29.6], [1.21, 7.36, 29.38], [-5.22, 2.83, 29.27]], "largest_force_eV_per_A": 0.053}, "notes_on_the_results": {"warnings": ["The slab of BaAu₂P₄ carries a field, by which its levels are put 0.20 eV higher at the interface than in its middle. The values are less sure for that.", "Alone, the slab of BaAu₂P₄ has states deep in its gap, as a face that isn't fully reconstructed does. Its bare levels, the dipole and the work may therefore be far from a real surface's, and so may the line-up where the crystals hardly bond.", "The joined cell has next to no gap in r²SCAN, so the offsets depend on how the states there are filled.", "The crystals have begun to react or mix, and the values include that. These atoms have lost at least half of their shortest bonds to their own crystal, and are bonded to the other: 1 S of AgInS₂ (from Ag to P).", "Alone, the slab of BaAu₂P₄ has rearranged, moving an atom of P by 1.6 Å, much as in the joined cell. Its bare levels are that slab's, and the work is measured against it."]}, "run_times": ["structure search with the learned potential PET-MAD and D3 (252 atoms): 931 s on 16 vCPUs (AMD EPYC).", "r²SCAN+rVV10 potentials and edges of a bulk crystal in our DFT code, 2 runs (8 to 14 atoms): 7 to 11 s each on 16 vCPUs (AMD EPYC).", "HSE06 band edges of a bulk crystal in our DFT code, 2 runs (8 to 14 atoms): 13 to 20 s each on 16 vCPUs (AMD EPYC).", "r²SCAN+rVV10 relaxation of a slab in our DFT code, 8 runs (112 to 252 atoms): 169 to 3,638 s each on 16 vCPUs (Intel Xeon).", "r²SCAN+rVV10 single point of a slab in our DFT code, 7 runs (112 to 252 atoms): 46 to 686 s each on 16 vCPUs (AMD EPYC, Intel Xeon)."]}